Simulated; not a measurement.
{"formula": "Mn2Al9", "space_group": "P2_1/c", "property": "a calculation that gave no result", "of": {"calculation": "a search for hops in a learned potential", "settings": {"ion": "Al", "by": "vacancy"}}, "method": {"name": "a search for hops in a learned potential, for the crystal as relaxed in r²SCAN", "program": "UPET 0.3.1, and the DFT code"}, "notes": ["The remaining notes are on the crystal's structure and ground state.", "r²SCAN can give a metal moments that are too large, or that the real one lacks, and can choose the wrong order."], "caution": "The crystal's structure or ground state is in some doubt; see the notes after the results.", "structure": {"cell": {"a": 6.347, "b": 6.541, "c": 8.338, "beta": 101.89}, "sites": [["Mn", "4e", 0.2881, 0.1106, 0.8746], ["Al", "2a", 0, 0, 0], ["Al", "4e", 0.0662, 0.6977, 0.2227], ["Al", "4e", 0.2145, 0.1123, 0.5633], ["Al", "4e", 0.3626, 0.7459, 0.4909], ["Al", "4e", 0.3925, 0.0568, 0.2327]], "relaxed_in": "r²SCAN", "starting_structure": "a guess, made by putting other elements into another crystal's structure, and relaxing or resizing it with learned potentials"}, "ground_state": {"method": "r²SCAN", "program": "dft", "energy_above_hull_meV_per_atom": 97, "magnetic_order": "antiferromagnetic"}, "notes_on_the_results": {"notes": ["No barrier is given for Al by vacancies, since the lowest path that was found between Al's own sites needs a hop of 2.76 Å, while Mn's lie 2.40 Å from them, so that a cycle of jumps through those, which isn't tried, may be lower. So DFT had no sound path to calculate. The search ran in the learned potential PET-OMat, in a supercell of 88 atoms that repeats every 11.4 Å, with the crystal's lattice held. The vacancy and its saddles were then relaxed again in a cell of 264 atoms (13.2 Å), whose energies are given. The vacancy is lowest at Al1. It is 0.07 eV higher at Al2; 0.08 eV higher at Al4; and 0.09 eV higher when split, with one Al between two empty sites, Al2 and Al3, that lie 2.72 Å apart (that Al has 2 Mn at 2.56 to 2.92 Å and 7 Al at 2.65 to 3.02 Å). A plain vacancy at Al3 or Al5 isn't stable. Energies are counted from the vacancy's lowest form. The vacancy's lowest hops are one from Al2 to the split form on Al2/Al3, in which 2 atoms move together, by 2.70 and 1.09 Å, with its saddle at 0.15 eV; one from Al2 to the split form on Al2/Al3, of 1.84 Å, at 0.23 eV; one from Al1 to Al2, of 2.76 Å, at 0.36 eV; one from Al1 to Al2, of 2.69 Å, at 0.38 eV; one from Al2 to Al4, of 2.63 Å, at 0.41 eV. Of 76 candidate hops, 46 were followed to a saddle, and 20 of those proved to be several hops in a row. The search dropped 5 of the 76 beforehand, for lying over about 5 eV halfway or for sliding to another resting place. As the potential relaxes them, without DFT, the hops that it followed to a saddle cross the crystal along c at 0.36 eV, which fails a check and may be far off. That figure doesn't count as a value. Every barrier, place, length and energy here, but the perfect crystal's, comes from structures that the learned potential relaxed and DFT didn't. Within one search, any second potential only recalculates the energies, with no atom moved, and its figures aren't given here.", "The remaining notes are on the crystal's structure and ground state.", "The crystal's relaxation moved far from the starting structure."]}, "run_times": {"this_calculation": ["The learned potential PET-OMat, relaxations and nudged elastic bands for a vacancy's hops, then single points of the smaller cell in MACE-MPA-0 (87 atoms, at least 46 paths, minima and saddles relaxed again with 263 atoms): 45 min on 16 vCPUs (Intel Xeon)."]}}